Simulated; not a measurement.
{"material": "I-42d CdSnAs₂(100) on P-3m1 Rb₂PtC₂(10-10)", "family": "junctions of semiconductors and insulators", "design": {"substrate": "Rb2PtC2", "film": "CdSnAs2", "fit": 1}, "method": "One abrupt interface between two stoichiometric slabs in vacuum, at 0 K, with the film strained to the substrate. Indices are on the axes of each space group's standard setting. Each crystal was relaxed beforehand in r²SCAN+rVV10 in VASP. The learned potential PET-MAD ranked its faces and endings, and with D3 chose the arrangement, and but for magnetic metals and some other magnets set the film's thinning and inner displacements and each slab's far face, which DFT holds as they are. r²SCAN+rVV10 in our DFT code (PAW, 480 eV, dipole correction) relaxed up to 6 Å on each side of the interface, and the same atoms of each slab alone, for up to three pairs of endings. The values are those of the pair with the highest work of separation less the cost of its two cuts, which is the potential's less what the bare slabs gain in DFT. Band edges are those of the unstrained bulk crystals in HSE06, plus any spin–orbit shift from r²SCAN in VASP, lined up by the atoms' potentials in each slab's middle, and followed to the interface along any field there.", "check_against_measurements": {"summary": "The valence offsets were compared with published measurements on 103 pairs, whatever face was measured, and the conduction offsets on 40, many of them derived from measured gaps. They were 0.91 and 0.93 eV off (root mean square). Half of the valence offsets were within 0.38 eV, but 19 missed by over 1 eV, and the worst by 3.9 eV. Sorted afterwards, those with a face that is said to be made neutral by a partly filled plane, or with a warning of a field, did no better than predicting no change, and those with a gap of over 6 eV were about 1.2 eV off. The work and the dipole are unchecked. About a fifth of the library was added after this comparison: most of its magnets, ordered alloys and semimetals, every crystal of over 24 atoms, and those with Pr, Nd or a noble gas.", "properties": {"valence offset": {"bar": "missed, with a mean error in a change of 0.92 eV, against a bar of 0.35 and 1.76 for predicting no change", "least_change_taken_as_resolved": "0.95 eV"}, "conduction offset": {"bar": "missed, with a mean error in a change of 0.70 eV, against a bar of 0.35 and 1.42 for predicting no change", "least_change_taken_as_resolved": "0.95 eV"}}}, "warnings": ["Nothing tests how far the two crystals would react in time, or whether this interface could be grown. Other faces, endings or oxygen contents can give very different values."], "caution": "Some of these results are doubtful; see the notes after them.", "substrate": {"formula": "Rb2PtC2", "space_group": "P-3m1", "lattice_lengths_A": [5.352, 5.352, 5.191], "face": "(10-10)", "cells_in_the_ending": 1, "outer_planes_before_relaxing": "Rb, PtC₂ at 1.5 Å", "on_the_relaxed_bare_face": "each element's outermost atom lies at a depth of 0.0 Å for Rb, 1.4 Å for C and 1.4 Å for Pt", "hse06_gap_eV": 1.49, "r2scan_rvv10_gap_without_spin_orbit_coupling_eV": 1.19, "spin_orbit_coupling_included": true, "bare_ionisation_energy_eV": 1.96, "bare_electron_affinity_eV": 0.47}, "film": {"formula": "CdSnAs2", "space_group": "I-42d", "lattice_lengths_A": [6.121, 6.121, 11.989], "face": "(100)", "cells_in_the_ending": 1, "outer_planes_before_relaxing": "As₂, Cd₂Sn₂ at 1.5 Å (the cut goes through a plane of As₄, and leaves it partly filled, with As₂)", "on_the_relaxed_bare_face": "each element's outermost atom lies at a depth of 0.0 Å for As, 1.6 Å for Sn and 1.8 Å for Cd", "note": "The lattice lengths are the unstrained crystal's, and the bare levels the strained film's.", "hse06_gap_eV": 0.19, "r2scan_rvv10_gap_without_spin_orbit_coupling_eV": 0.05, "spin_orbit_coupling_included": true, "bare_ionisation_energy_eV": 4.87, "bare_electron_affinity_eV": 4.68}, "fit": "2 cells of CdSnAs₂(100) on 5 of Rb₂PtC₂(10-10), with [001] along [1-21-6], in 138.9 Å² and 253 atoms; the film is strained by −1.5% and −3.9% in the plane and +3.3% along its normal", "values": {"valence_offset_eV": -0.69, "conduction_offset_eV": -1.99, "work_of_separation_J_per_m2": 0.25, "shortest_distance_across_A": 3.47, "interface_dipole_eV": 2.22, "alignment": "a broken gap (type III), with the lower conduction edge in CdSnAs₂ and the higher valence edge in Rb₂PtC₂"}, "standard_errors": {"valence_offset_eV": 0.2, "conduction_offset_eV": 0.2, "interface_dipole_eV": 0.2}, "definitions": {"valence_offset_eV": "The film's valence edge less the substrate's.", "conduction_offset_eV": "The film's conduction edge less the substrate's.", "work_of_separation_J_per_m2": "The energy to part the interface into two relaxed slabs, with the film still strained.", "shortest_distance_across_A": "The shortest distance between an atom of the substrate and one of the film.", "interface_dipole_eV": "How far joining raises the film's levels against the substrate's, from where a common vacuum level puts them.", "standard_errors": "Rough allowances for tied endings, a field in a slab, charge in r²SCAN's bands or a semimetal's gap on the k-mesh. They aren't statistical, and leave out the method's own error."}, "search": ["the learned potential PET-MAD, with D3's dispersion, relaxed 32 placings, and has a work of separation of 0.37 J/m² for this one", "Rb₂PtC₂ ends, before relaxing and in one cell of its face, in Rb, PtC₂ at 1.5 Å", "CdSnAs₂ ends, before relaxing and in one cell of its face, in As₂, Cd₂Sn₂ at 1.5 Å (the cut goes through a plane of As₄, and leaves it partly filled, with As₂)"], "other_endings": [], "bonding": "shortest distance across 3.47 Å (As–Rb, the film's atom first); contacts within 1.17 times their covalent radii and 0.7 Å of both atoms' shortest: As–Rb 4.3 per nm² at 3.47–3.88 Å, Sn–Rb 2.2 per nm² at 4.05–4.13 Å", "structure": {"cell_A": [[-10.381, 5.352, 0.0], [-5.191, -10.704, 0.0], [0.0, 0.0, 64.0]], "symbols": "Rb Pt C C Rb Rb Pt C C Rb Rb Pt C C Rb Rb Pt C C Rb Rb Pt C C Rb Rb Pt C C Rb Rb Pt C C Rb Rb Pt C C Rb Rb Pt C C Rb Rb Pt C C Rb Rb Pt C C Rb Rb Pt C C Rb Rb Pt C C Rb Rb Pt C C Rb Rb Pt C C Rb Rb Pt C C Rb Rb Pt C C Rb Rb Pt C C Rb Rb Pt C C Rb Rb Pt C C Rb Rb Pt C C Rb Rb Pt C C Rb Rb Pt C C Rb Rb Pt C C Rb Rb Pt C C Rb As As Cd Cd Sn Sn As As As As Cd Cd Sn Sn As As As As Cd Cd Sn Sn As As As As Cd Cd Sn Sn As As As As Cd Cd Sn Sn As As As As Cd Cd Sn Sn As As As As Cd Cd Sn Sn As As As As Cd Cd Sn Sn As As As As Cd Cd Sn Sn As As As As Cd Cd Sn Sn As As As As Cd Cd Sn Sn As As As As Cd Cd Sn Sn As As As As Cd Cd Sn Sn As As As As Cd Cd Sn Sn As As As As Cd Cd Sn Sn As As As As Cd Cd Sn Sn As As", "substrate_atoms": 125, "positions_from_the_learned_potential_A": [[-8.75, -2.68, 7.42], [-10.6, -5.36, 8.82], [-7.37, -5.36, 8.84], [-8.63, -5.36, 8.86], [-6.64, -2.68, 10.42], [-8.97, 0.0, 11.9], [-10.38, -2.68, 13.44], [-7.15, -2.68, 13.44], [-8.42, -2.68, 13.44], [-6.66, -5.35, 14.99], [-8.91, -2.68, 16.53], [-10.38, -5.35, 18.08], [-7.15, -5.35, 18.08], [-8.42, -5.35, 18.08], [-6.66, -2.68, 19.62], [-8.91, -0.0, 21.17], [-10.38, -2.68, 22.71], [-7.15, -2.68, 22.71], [-8.42, -2.68, 22.71], [-6.64, -5.35, 24.26], [-8.97, -2.72, 25.82], [-10.36, -5.34, 27.38], [-7.13, -5.33, 27.33], [-8.4, -5.34, 27.39], [-6.75, -2.74, 29.06], [-8.75, 2.68, 7.42], [-10.6, -0.01, 8.82], [-7.37, -0.0, 8.84], [-8.63, -0.0, 8.86], [-6.64, 2.67, 10.42], [-14.16, -5.35, 11.9], [-10.38, 2.68, 13.44], [-7.15, 2.68, 13.44], [-8.42, 2.68, 13.44], [-6.66, 0.0, 14.99], [-8.91, 2.68, 16.53], [-10.38, 0.0, 18.08], [-7.15, 0.0, 18.08], [-8.42, 0.0, 18.08], [-6.66, 2.68, 19.62], [-14.1, -5.35, 21.17], [-10.38, 2.68, 22.71], [-7.15, 2.68, 22.71], [-8.42, 2.68, 22.71], [-6.66, -0.0, 24.31], [-8.97, 2.63, 25.81], [-10.36, -0.09, 27.24], [-7.13, -0.01, 27.36], [-8.4, -0.05, 27.33], [-6.83, 2.75, 29.05], [-3.56, -2.68, 7.42], [-5.41, -5.36, 8.82], [-12.56, -0.0, 8.84], [-3.44, -5.36, 8.86], [-1.45, -2.68, 10.42], [-3.78, 0.0, 11.9], [-5.19, -2.68, 13.44], [-1.96, -2.68, 13.44], [-3.23, -2.68, 13.44], [-11.85, 0.0, 14.99], [-3.72, -2.68, 16.53], [-5.19, -5.35, 18.08], [-12.34, 0.0, 18.08], [-3.23, -5.35, 18.08], [-1.47, -2.68, 19.62], [-3.72, -0.0, 21.17], [-5.19, -2.68, 22.71], [-1.96, -2.68, 22.71], [-3.23, -2.68, 22.71], [-11.85, 0.0, 24.23], [-3.79, -2.64, 25.8], [-5.17, -5.33, 27.24], [-12.32, -0.07, 27.2], [-3.21, -5.36, 27.2], [-1.56, -2.72, 28.75], [-8.75, -8.03, 7.42], [-5.41, -0.01, 8.82], [-2.18, -0.0, 8.84], [-3.44, -0.0, 8.86], [-6.64, -8.03, 10.42], [-8.97, -5.35, 11.9], [-10.38, -8.03, 13.44], [-7.15, -8.03, 13.44], [-8.42, -8.03, 13.44], [-1.47, 0.0, 14.99], [-8.91, -8.03, 16.53], [-5.19, 0.0, 18.08], [-1.96, 0.0, 18.08], [-3.23, 0.0, 18.08], [-6.66, -8.03, 19.62], [-8.91, -5.35, 21.17], [-10.38, -8.03, 22.71], [-7.15, -8.03, 22.71], [-8.42, -8.03, 22.71], [-1.45, 0.01, 24.21], [-8.92, -7.99, 25.87], [-5.17, 0.02, 27.34], [-1.94, 0.04, 27.21], [-3.21, 0.04, 27.28], [-6.52, -8.06, 29.08], [-13.94, -2.68, 7.42], [-0.22, -0.01, 8.82], [-12.56, -5.36, 8.84], [-13.82, -5.36, 8.86], [-11.83, -2.68, 10.42], [-3.78, -5.35, 11.9], [-5.19, -8.03, 13.44], [-12.34, -2.68, 13.44], [-13.61, -2.68, 13.44], [-11.85, -5.35, 14.99], [-14.1, -2.68, 16.53], [-5.19, -10.7, 18.08], [-12.34, -5.35, 18.08], [-13.61, -5.35, 18.08], [-11.85, -2.68, 19.62], [-3.72, -5.35, 21.17], [-5.19, -8.03, 22.71], [-12.34, -2.68, 22.71], [-13.61, -2.68, 22.71], [-11.84, -5.36, 24.3], [-14.12, -2.67, 25.8], [-15.55, -5.35, 27.18], [-12.33, -5.35, 27.31], [-13.59, -5.37, 27.25], [-12.06, -2.65, 29.1], [-7.1, 1.39, 56.58], [-8.95, -6.32, 56.44], [-8.95, 1.62, 54.74], [-1.4, 0.07, 54.48], [-4.13, -0.74, 54.91], [-10.71, -7.86, 54.92], [-5.05, 0.96, 53.18], [-6.47, -8.28, 53.41], [-11.64, -5.94, 53.38], [-10.29, 3.51, 53.43], [-8.26, -9.12, 51.67], [-7.1, 0.15, 51.76], [-8.37, 4.2, 51.76], [-1.87, -2.51, 51.8], [-14.16, -4.49, 50.25], [-7.7, 2.2, 50.2], [-2.45, -0.47, 50.19], [-8.97, -7.16, 50.15], [-9.65, 1.54, 48.58], [-0.49, 0.19, 48.58], [-4.41, -1.14, 48.6], [-5.76, 2.88, 48.6], [-5.08, 0.87, 47.09], [-6.41, -8.5, 47.04], [-11.53, -5.82, 47.03], [-10.27, 3.54, 46.99], [-3.17, 1.54, 45.42], [-6.98, 0.19, 45.42], [-8.3, 4.21, 45.44], [-1.86, -2.47, 45.44], [-14.16, -4.49, 43.93], [-7.7, 2.2, 43.88], [-2.45, -0.47, 43.87], [-8.97, -7.16, 43.83], [-9.65, 1.54, 42.26], [-0.49, 0.19, 42.26], [-4.41, -1.14, 42.28], [-5.76, 2.88, 42.28], [-5.08, 0.87, 40.77], [-6.41, -8.5, 40.72], [-11.53, -5.82, 40.71], [-10.27, 3.54, 40.67], [-3.17, 1.54, 39.1], [-6.98, 0.19, 39.1], [-8.3, 4.21, 39.12], [-1.86, -2.47, 39.12], [-14.16, -4.49, 37.61], [-7.7, 2.2, 37.56], [-2.45, -0.47, 37.55], [-8.97, -7.16, 37.51], [-9.65, 1.45, 35.99], [-0.51, 0.26, 35.93], [-4.44, -1.08, 35.98], [-5.74, 2.92, 35.94], [-5.11, 0.89, 34.35], [-6.34, -8.36, 34.41], [-11.73, -5.88, 34.31], [-10.25, 3.47, 34.51], [-2.84, 0.95, 33.06], [-10.03, -4.33, 33.11], [-8.38, 3.75, 32.74], [-4.3, -7.96, 32.85], [-14.75, -4.93, 31.31], [-1.54, -0.36, 31.22], [-9.69, -3.96, 56.58], [-6.35, -0.97, 56.44], [-11.54, -3.74, 54.74], [-3.99, -5.29, 54.48], [-6.72, -6.09, 54.91], [-8.11, -2.51, 54.92], [-7.64, -4.39, 53.18], [-3.87, -2.93, 53.41], [-9.04, -0.59, 53.38], [-12.88, -1.85, 53.43], [-5.67, -3.77, 51.67], [-9.69, -5.2, 51.76], [-10.96, -1.15, 51.76], [-4.47, -7.87, 51.8], [-11.56, 0.87, 50.25], [-10.3, -3.15, 50.2], [-5.05, -5.82, 50.19], [-6.38, -1.81, 50.15], [-12.25, -3.82, 48.58], [-3.09, -5.16, 48.58], [-7.0, -6.5, 48.6], [-8.35, -2.47, 48.6], [-7.67, -4.49, 47.09], [-3.81, -3.15, 47.04], [-8.94, -0.47, 47.03], [-12.86, -1.81, 46.99], [-5.76, -3.82, 45.42], [-9.58, -5.16, 45.42], [-10.89, -1.14, 45.44], [-4.46, -7.83, 45.44], [-11.56, 0.87, 43.93], [-10.3, -3.15, 43.88], [-5.05, -5.82, 43.87], [-6.38, -1.81, 43.83], [-12.25, -3.82, 42.26], [-3.09, -5.16, 42.26], [-7.0, -6.5, 42.28], [-8.35, -2.47, 42.28], [-7.67, -4.49, 40.77], [-3.81, -3.15, 40.72], [-8.94, -0.47, 40.71], [-12.86, -1.81, 40.67], [-5.76, -3.82, 39.1], [-9.58, -5.16, 39.1], [-10.89, -1.14, 39.12], [-4.46, -7.83, 39.12], [-11.56, 0.87, 37.61], [-10.3, -3.15, 37.56], [-5.05, -5.82, 37.55], [-6.38, -1.81, 37.51], [-12.25, -3.92, 35.99], [-3.11, -5.05, 35.93], [-7.03, -6.44, 35.98], [-8.33, -2.44, 35.94], [-7.7, -4.46, 34.34], [-3.75, -2.99, 34.37], [-9.16, -0.54, 34.32], [-12.89, -1.87, 34.56], [-5.42, -4.44, 33.05], [-7.45, 1.0, 33.13], [-11.02, -1.62, 32.79], [-1.7, -2.59, 32.82], [-12.2, 0.37, 31.35], [-4.18, -5.79, 31.17]], "relaxed_positions_A": [[-8.75, -2.68, 7.42], [-10.6, -5.36, 8.82], [-7.37, -5.36, 8.84], [-8.63, -5.36, 8.86], [-6.64, -2.68, 10.42], [-8.97, 0.0, 11.9], [-10.38, -2.68, 13.44], [-7.15, -2.68, 13.44], [-8.42, -2.68, 13.44], [-6.66, -5.35, 14.99], [-8.91, -2.68, 16.53], [-10.38, -5.35, 18.08], [-7.15, -5.35, 18.08], [-8.42, -5.35, 18.08], [-6.66, -2.68, 19.62], [-8.91, 0.0, 21.17], [-10.38, -2.68, 22.71], [-7.15, -2.68, 22.71], [-8.42, -2.68, 22.71], [-6.66, -5.36, 24.27], [-8.95, -2.71, 25.83], [-10.34, -5.35, 27.44], [-7.11, -5.35, 27.39], [-8.38, -5.35, 27.45], [-6.76, -2.72, 29.03], [-8.75, 2.68, 7.42], [-10.6, -0.01, 8.82], [-7.37, -0.0, 8.84], [-8.63, -0.0, 8.86], [-6.64, 2.67, 10.42], [-14.16, -5.35, 11.9], [-10.38, 2.68, 13.44], [-7.15, 2.68, 13.44], [-8.42, 2.68, 13.44], [-6.66, 0.0, 14.99], [-8.91, 2.68, 16.53], [-10.38, 0.0, 18.08], [-7.15, 0.0, 18.08], [-8.42, 0.0, 18.08], [-6.66, 2.68, 19.62], [-14.1, -5.35, 21.17], [-10.38, 2.68, 22.71], [-7.15, 2.68, 22.71], [-8.42, 2.68, 22.71], [-6.67, -0.0, 24.3], [-8.93, 2.64, 25.8], [-10.34, -0.06, 27.32], [-7.11, -0.02, 27.41], [-8.38, -0.04, 27.4], [-6.84, 2.7, 29.03], [-3.56, -2.68, 7.42], [-5.41, -5.36, 8.82], [-12.56, -0.0, 8.84], [-3.44, -5.36, 8.86], [-1.45, -2.68, 10.42], [-3.78, 0.0, 11.9], [-5.19, -2.68, 13.44], [-1.96, -2.68, 13.44], [-3.23, -2.68, 13.44], [-11.85, 0.0, 14.99], [-3.72, -2.68, 16.53], [-5.19, -5.35, 18.08], [-12.34, 0.0, 18.08], [-3.23, -5.35, 18.08], [-1.47, -2.68, 19.62], [-3.72, 0.0, 21.17], [-5.19, -2.68, 22.71], [-1.96, -2.68, 22.71], [-3.23, -2.68, 22.71], [-11.85, -0.0, 24.23], [-3.79, -2.66, 25.78], [-5.15, -5.35, 27.32], [-12.3, -0.06, 27.25], [-3.19, -5.37, 27.27], [-1.59, -2.7, 28.72], [-8.75, -8.03, 7.42], [-5.41, -0.01, 8.82], [-2.18, -0.0, 8.84], [-3.44, -0.0, 8.86], [-6.64, -8.03, 10.42], [-8.97, -5.35, 11.9], [-10.38, -8.03, 13.44], [-7.15, -8.03, 13.44], [-8.42, -8.03, 13.44], [-1.47, 0.0, 14.99], [-8.91, -8.03, 16.53], [-5.19, 0.0, 18.08], [-1.96, 0.0, 18.08], [-3.23, 0.0, 18.08], [-6.66, -8.03, 19.62], [-8.91, -5.35, 21.17], [-10.38, -8.03, 22.71], [-7.15, -8.03, 22.71], [-8.42, -8.03, 22.71], [-1.48, 0.0, 24.22], [-8.91, -8.01, 25.84], [-5.15, 0.0, 27.39], [-1.92, 0.04, 27.26], [-3.19, 0.03, 27.33], [-6.63, -8.06, 29.02], [-13.94, -2.68, 7.42], [-0.22, -0.01, 8.82], [-12.56, -5.36, 8.84], [-13.82, -5.36, 8.86], [-11.83, -2.68, 10.42], [-3.78, -5.35, 11.9], [-5.19, -8.03, 13.44], [-12.34, -2.68, 13.44], [-13.61, -2.68, 13.44], [-11.85, -5.35, 14.99], [-14.1, -2.68, 16.53], [-5.19, -10.7, 18.08], [-12.34, -5.35, 18.08], [-13.61, -5.35, 18.08], [-11.85, -2.68, 19.62], [-3.72, -5.35, 21.17], [-5.19, -8.03, 22.71], [-12.34, -2.68, 22.71], [-13.61, -2.68, 22.71], [-11.85, -5.36, 24.29], [-14.1, -2.68, 25.78], [-15.53, -5.34, 27.26], [-12.3, -5.36, 27.37], [-13.57, -5.36, 27.33], [-12.17, -2.65, 29.04], [-7.1, 1.4, 56.57], [-8.95, -6.31, 56.43], [-8.95, 1.62, 54.73], [-1.4, 0.07, 54.46], [-4.13, -0.73, 54.9], [-10.71, -7.85, 54.91], [-5.05, 0.97, 53.17], [-6.47, -8.27, 53.4], [-11.64, -5.93, 53.37], [-10.29, 3.51, 53.41], [-8.26, -9.11, 51.66], [-7.1, 0.16, 51.75], [-8.37, 4.2, 51.75], [-1.87, -2.51, 51.79], [-14.16, -4.48, 50.24], [-7.71, 2.21, 50.19], [-2.45, -0.47, 50.18], [-8.97, -7.16, 50.14], [-9.66, 1.54, 48.57], [-0.5, 0.2, 48.56], [-4.41, -1.14, 48.59], [-5.76, 2.88, 48.59], [-5.08, 0.87, 47.08], [-6.41, -8.49, 47.02], [-11.54, -5.82, 47.02], [-10.27, 3.54, 46.98], [-3.17, 1.54, 45.4], [-6.98, 0.2, 45.4], [-8.3, 4.21, 45.43], [-1.87, -2.47, 45.43], [-14.16, -4.48, 43.92], [-7.71, 2.21, 43.86], [-2.45, -0.47, 43.86], [-8.97, -7.16, 43.82], [-9.66, 1.54, 42.24], [-0.5, 0.2, 42.24], [-4.41, -1.14, 42.27], [-5.76, 2.88, 42.27], [-5.08, 0.87, 40.76], [-6.41, -8.49, 40.7], [-11.54, -5.82, 40.7], [-10.27, 3.54, 40.66], [-3.17, 1.54, 39.08], [-6.98, 0.2, 39.08], [-8.3, 4.21, 39.11], [-1.87, -2.47, 39.11], [-14.16, -4.48, 37.6], [-7.71, 2.21, 37.54], [-2.45, -0.47, 37.54], [-8.97, -7.16, 37.5], [-9.64, 1.4, 35.96], [-0.5, 0.25, 35.89], [-4.45, -1.08, 35.97], [-5.73, 2.91, 35.92], [-5.15, 0.87, 34.34], [-6.37, -8.35, 34.42], [-11.7, -5.92, 34.27], [-10.23, 3.46, 34.51], [-2.87, 0.95, 33.07], [-10.04, -4.31, 33.1], [-8.4, 3.8, 32.69], [-4.32, -7.92, 32.87], [-14.8, -4.82, 31.3], [-1.54, -0.3, 31.23], [-9.7, -3.95, 56.57], [-6.35, -0.96, 56.43], [-11.55, -3.73, 54.73], [-3.99, -5.28, 54.46], [-6.72, -6.08, 54.9], [-8.12, -2.5, 54.91], [-7.65, -4.38, 53.17], [-3.88, -2.92, 53.4], [-9.05, -0.58, 53.37], [-12.88, -1.84, 53.41], [-5.67, -3.76, 51.66], [-9.69, -5.19, 51.75], [-10.96, -1.15, 51.75], [-4.47, -7.86, 51.79], [-11.57, 0.87, 50.24], [-10.3, -3.14, 50.19], [-5.05, -5.82, 50.18], [-6.38, -1.81, 50.14], [-12.25, -3.81, 48.57], [-3.09, -5.15, 48.56], [-7.0, -6.49, 48.59], [-8.35, -2.47, 48.59], [-7.67, -4.48, 47.08], [-3.81, -3.14, 47.02], [-8.94, -0.47, 47.02], [-12.87, -1.81, 46.98], [-5.76, -3.81, 45.4], [-9.58, -5.15, 45.4], [-10.9, -1.14, 45.43], [-4.46, -7.82, 45.43], [-11.57, 0.87, 43.92], [-10.3, -3.14, 43.86], [-5.05, -5.82, 43.86], [-6.38, -1.81, 43.82], [-12.25, -3.81, 42.24], [-3.09, -5.15, 42.24], [-7.0, -6.49, 42.27], [-8.35, -2.47, 42.27], [-7.67, -4.48, 40.76], [-3.81, -3.14, 40.7], [-8.94, -0.47, 40.7], [-12.87, -1.81, 40.66], [-5.76, -3.81, 39.08], [-9.58, -5.15, 39.08], [-10.9, -1.14, 39.11], [-4.46, -7.82, 39.11], [-11.57, 0.87, 37.6], [-10.3, -3.14, 37.54], [-5.05, -5.82, 37.54], [-6.38, -1.81, 37.5], [-12.23, -3.98, 35.97], [-3.1, -5.07, 35.89], [-7.04, -6.42, 35.98], [-8.32, -2.44, 35.92], [-7.69, -4.47, 34.33], [-3.77, -2.99, 34.38], [-9.11, -0.56, 34.28], [-12.87, -1.91, 34.57], [-5.41, -4.46, 33.03], [-7.48, 1.06, 33.05], [-11.02, -1.61, 32.78], [-1.71, -2.55, 32.83], [-12.19, 0.41, 31.37], [-4.14, -5.77, 31.16]], "largest_force_eV_per_A": 0.049}, "notes_on_the_results": {"known_limit": "Our DFT code often warns that a k-mesh, which is shifted off Γ, lacks the crystal's symmetry. For 107 bulk crystals with that warning, the HSE06 gaps were within 0.1 eV of VASP's. Its effect on the slabs is untested. ", "warnings": ["The slab of Rb₂PtC₂ carries a field, by which its levels are put 0.14 eV higher at the interface than in its middle. The values are less sure for that.", "CdSnAs₂'s bare levels, and so the dipole, are those of its partly filled plane, and may be far from a real surface's. So may the line-up, where the crystals hardly bond.", "r²SCAN inverts CdSnAs₂'s bands, at least with spin–orbit coupling, so its shifts are those of its p and s levels at Γ, which were told apart once beforehand. Its edges are less sure for that.", "In r²SCAN's narrower gaps the two crystals' bands overlap, so charge that passes between them may make the offsets too small."]}, "run_times": ["structure search with the learned potential PET-MAD and D3 (253 atoms): 747 s on 16 vCPUs (AMD EPYC).", "r²SCAN+rVV10 potentials and edges of a bulk crystal in our DFT code, 2 runs (5 to 8 atoms): 4 to 7 s each on 16 vCPUs (AMD EPYC).", "HSE06 band edges of a bulk crystal in our DFT code, 2 runs (5 to 8 atoms): 6 to 13 s each on 16 vCPUs (AMD EPYC).", "r²SCAN+rVV10 relaxation of a slab in our DFT code (253 atoms): 1,697 s on 60 vCPUs (Intel Xeon).", "r²SCAN+rVV10 single point of a slab in our DFT code (253 atoms): 570 s on 60 vCPUs (Intel Xeon).", "r²SCAN+rVV10 relaxation of a slab in our DFT code, 2 runs (125 to 128 atoms): 231 to 469 s each on 16 vCPUs (Intel Xeon).", "r²SCAN+rVV10 single point of a slab in our DFT code, 2 runs (125 to 128 atoms): 201 to 286 s each on 16 vCPUs (Intel Xeon).", "r²SCAN+rVV10 relaxation of a slab in our DFT code, with no result as it stopped with an error, 2 runs: 2,169 to 2,862 s each on 16 vCPUs (Intel Xeon).", "r²SCAN+rVV10 single point of a slab in our DFT code, with no result as it stopped with an error, 2 runs: 1,176 to 1,221 s each on 16 vCPUs (Intel Xeon)."]}